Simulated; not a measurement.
{"reaction": "MoO2F2 + SiH(CH3)3 → MoH(O)2F + SiF(CH3)3", "what": "Exchange of ligands in the gas: F on Mo changes places with H on the Si of SiH(CH3)3.", "about": "One reaction of two uncharged molecules in the gas. The first is a precursor for atomic layer or chemical vapour deposition, a fragment of one or the product of its earlier exchanges, and the other a co-reactant, etchant, by-product or radical that it may meet. Such reactions run where doses overlap, and are only analogues of those on a surface. The reaction was listed by rule, so the same pair may react faster in another way, and its molecules may never have been made. Each is taken as a monomer, though some, such as BH3 and many of Al's, dimerise. Formulas show which atoms are joined, and no multiple bonds.", "method": {"program": "PySCF 2.15.1, in Gaussian basis sets with density fitting. Elements beyond Kr have scalar-relativistic core potentials, and lighter ones no relativity.", "search": "The learned potential OrbMol-v2 searched each molecule's shapes, conformers and spins. It sought the path from random guesses with the bonds half made, and by drawing the free molecules together, and followed each saddle down on both sides. Isomers of one complex are taken to interconvert freely.", "structures": "The lowest few forms of each molecule and the lowest path's saddles were relaxed in ωB97X-D3(BJ), in def2-TZVP with def2-SVP on C and H. So were that path's intermediates, and the reactants' complex and the deepest one where the potential binds them by over 34 kJ/mol, in one whole spin. That functional also gave the harmonic vibrations (by finite differences), the dipoles, the Mayer bond orders and the Hirshfeld charges, whose free atoms are spherical, spin-restricted Hartree–Fock ones.", "energies": "Single points on those structures in def2-TZVPD, with no counterpoise correction. ωB97M-V is the main method, and each molecule has the spin that is lowest in it. Open shells are unrestricted, and so is a singlet saddle, pair's complex or molecule with a partly filled d shell, where ωB97X-D3(BJ) finds that lower. Those states were tested for stability only in that functional, from which the others start. The d⁰ molecules of Cr, Ru and Os were tested too, unless a doubt says otherwise, but are taken as open shells only where all four functionals prefer that by 8 kJ/mol or more, since exact exchange favours it. Other singlet molecules are restricted and untested. r²SCAN has no exact exchange, and usually puts barriers too low. Spin–orbit coupling is left out, but for the levels of free O, OH and halogen atoms, which are from separate first-order PBE0 runs in our DFT code.", "CCSD(T)": "On restricted Hartree–Fock orbitals with a frozen core, in def2-TZVPP, plus MP2's change on going to def2-QZVPP. It isn't extrapolated to a complete basis. Transition metals' outer s and p shells, and the d shells of Ga to Br and In to I, are correlated in these valence bases with no counterpoise correction, which overbinds their saddles and complexes (by up to 26 kJ/mol, or 39%, in a few tests in MP2).", "thermal_terms": "Ideal gases at 1 bar, of rigid rotors with unscaled harmonic vibrations, each in one conformer. The entropy of modes under about 100 cm⁻¹ is damped by Grimme's formula. All the methods share these terms.", "rates": "Transition-state theory from the free reactants over each saddle, with Eckart's tunnelling. That is in series with their meeting, as hard spheres 5 Å across, and with the products' parting, by detailed balance with such a meeting (or for a single product, with its falling apart at kT/h). They're forward rates, in the limit of high pressure, with any complex in a steady state. An error of 10 kJ/mol changes one eightfold at 300 °C. The shared entropies' error can be tenfold too, and isn't in the spread."}, "known_errors": ["Against measurements on small molecules, ωB97M-V missed three of our five marks. Its reaction enthalpies are off by 7 kJ/mol on average (8%) in 27 cases with no transition metal, which passed, and by 20 (24%) in 14 with one, which missed. Its 16 rates of abstraction are off threefold on average, which passed. Its 12 other rates are off twentyfold, and their changes between like cases by 106%, which missed. The worst are its only two of transition metals: Ti(NMe2)4 with NH3 is ten million times too slow, for no known reason, and Fe(CO)4 with H2, which changes spin, 20,000 times too fast. Its 20 activation energies are off by 7 kJ/mol (42%), which missed. In that order CCSD(T), which lacks that Ti case, is off by 6%, 16%, elevenfold, eightfold and 21%. Four more cases have no calculated rate. Nearly all the rates are of silanes and germanes, and none is of Mo, W, Ru, Rh or Ir, nor of an exchange between centres, a silylation, an addition to an oxo or a transfer of O.", "In 47 random cases with a rate, most of them small, a separate search from other random starts gave one over ten times higher in 1 (2%), by 300,000 times, and over ten times lower in 2.", "DFT refines only the potential's lowest saddle for a stage, unless that fails. "], "molecules": {"MoO2F2": {"spin": "singlet", "reacting_bonds": ["Mo–F 1.84 Å, order 0.82"], "charges_e": ["Mo +1.10"], "dipole_D": 0.82, "symmetry_number": 2}, "SiH(CH3)3": {"spin": "singlet", "reacting_bonds": ["Si–H 1.49 Å, order 0.94"], "charges_e": ["Si +0.36"], "dipole_D": 0.64, "symmetry_number": 3}, "MoH(O)2F": {"spin": "singlet", "reacting_bonds": ["Mo–H 1.70 Å, order 0.93"], "charges_e": ["Mo +0.97"], "dipole_D": 1.45, "symmetry_number": 1}, "SiF(CH3)3": {"spin": "singlet", "reacting_bonds": ["Si–F 1.62 Å, order 1.07"], "charges_e": ["Si +0.45"], "dipole_D": 1.9, "symmetry_number": 3}}, "reaction_enthalpy_at_298_K_kJ_mol": {"ωB97M-V": -34.6, "PW6B95-D3(BJ)": -28.3, "PBE0-D3(BJ)": -23.8, "r²SCAN-D4": -16.6, "CCSD(T)": -35.0, "range": "18.4 kJ/mol, 67% of their mean size", "signs": "agree"}, "of_which_zero_point_kJ_mol": -2.4, "reaction_entropy_at_298_K_J_mol_K": 8.1, "ωB97M-V_reaction_free_energy_at_1_bar_kJ_mol": {"100 °C": -37.5, "200 °C": -38.3, "300 °C": -39.1, "400 °C": -39.9}, "paths": [{"whole_spin": "singlet", "tries": 128, "path": "The lowest found. A lower one may exist.", "stages": [{"saddle_between": "the reactants' complex and the products' complex, by descents on the potential, whose saddle is like this one", "imaginary_mode_cm-1": "174i", "enthalpy_over_the_free_reactants_at_298_K_kJ_mol": {"ωB97M-V": 40.8, "PW6B95-D3(BJ)": 37.7, "PBE0-D3(BJ)": 39.9, "r²SCAN-D4": 41.0, "CCSD(T)": 36.9, "range": "4.1 kJ/mol, 10% of their mean size", "signs": "agree"}, "of_which_zero_point_kJ_mol": 3.7, "entropy_at_298_K_J_mol_K": -167.1, "parting": ["Mo–F 2.06 Å, order 0.38", "Si–H 1.75 Å, order 0.35"], "forming": ["Mo–H 1.79 Å, order 0.56", "Si–F 1.94 Å, order 0.47"], "other_bonds_between_the_two": ["Mo–Si 3.05 Å, order 0.19"], "charge_on_the_first_reactants_atoms_e": -0.15, "structure_Å": "Mo 0.00 0.00 0.00; F -1.90 0.77 0.21; F 0.17 1.54 -1.04; O 1.17 0.08 1.18; O 0.33 -1.29 -0.99; C -2.61 -2.22 2.22; H -3.63 -2.57 2.47; H -2.11 -1.94 3.16; H -2.06 -3.05 1.76; Si -2.76 -0.75 1.05; H -1.02 -1.01 1.06; C -3.39 -1.38 -0.58; H -2.61 -1.95 -1.11; H -4.23 -2.06 -0.41; H -3.72 -0.56 -1.24; C -3.79 0.48 1.99; H -4.63 -0.03 2.49; H -4.18 1.28 1.34; H -3.18 0.96 2.78"}], "lowest_complexes_found": [{"what": "the products' complex", "enthalpy_over_the_free_reactants_at_298_K_kJ_mol": {"ωB97M-V": -72.1, "PW6B95-D3(BJ)": -66.9, "PBE0-D3(BJ)": -59.1, "r²SCAN-D4": -55.7, "range": "16.4 kJ/mol, 26% of their mean size", "signs": "agree"}, "entropy_at_298_K_J_mol_K": -146.3, "parting": ["Mo–F 2.44 Å, order 0.15", "Si–H 4.01 Å, order 0.00"], "forming": ["Mo–H 1.70 Å, order 0.95", "Si–F 1.66 Å, order 0.83"], "charge_on_the_first_reactants_atoms_e": -0.18}, {"what": "the reactants' complex", "enthalpy_over_the_free_reactants_at_298_K_kJ_mol": {"ωB97M-V": -18.4, "PW6B95-D3(BJ)": -21.9, "PBE0-D3(BJ)": -20.4, "r²SCAN-D4": -21.1, "range": "3.5 kJ/mol, 17% of their mean size", "signs": "agree"}, "entropy_at_298_K_J_mol_K": -144.8, "parting": ["Mo–F 1.86 Å, order 0.79", "Si–H 1.51 Å, order 0.77"], "forming": ["Mo–H 2.31 Å, order 0.17", "Si–F 3.17 Å, order 0.00"], "charge_on_the_first_reactants_atoms_e": -0.07}]}], "rates": {"°C": [100, 200, 300, 400], "log10_rate_constant_cm3_per_molecule_and_s": {"ωB97M-V": [-21.0, -19.7, -18.8, -18.2], "PW6B95-D3(BJ)": [-20.5, -19.3, -18.5, -17.9], "PBE0-D3(BJ)": [-20.8, -19.6, -18.7, -18.1], "r²SCAN-D4": [-21.0, -19.7, -18.8, -18.2], "CCSD(T)": [-20.4, -19.2, -18.4, -17.9], "range": [0.6, 0.5, 0.4, 0.3]}, "ωB97M-V_log10_chance_per_collision": [-11.4, -10.2, -9.4, -8.8], "ωB97M-V_limited_at_300_°C_by": "a saddle", "ωB97M-V_tunnelling_factor_at_the_highest_saddle": [1.0, 1.0, 1.0, 1.0]}, "run_times": ["search over shapes, conformers and spins, with the learned potential OrbMol-v2, 4 runs (5 to 14 atoms): 14 to 20 s each on 4 vCPUs (AMD EPYC, Intel Xeon).", "ωB97X-D3(BJ) relaxations and vibrations, and single points in four functionals, in PySCF, 2 runs (5 to 14 atoms): 117 to 220 s each on 8 vCPUs (AMD EPYC, Intel Xeon).", "ωB97X-D3(BJ) relaxations and vibrations, and single points in four functionals, in PySCF, 2 runs (5 to 14 atoms): 129 to 213 s each on 4 vCPUs (AMD EPYC).", "search for a reaction's path, with the learned potential OrbMol-v2, 2 runs (19 atoms): 765 to 811 s each on 16 vCPUs (AMD EPYC).", "ωB97X-D3(BJ) saddle search and vibrations, and single points in four functionals, in PySCF (19 atoms): 1,189 s on 16 vCPUs (Intel Xeon).", "ωB97X-D3(BJ) relaxation of a complex, its vibrations, and single points in four functionals, in PySCF, 2 runs (19 atoms): 1,008 to 1,069 s each on 16 vCPUs (AMD EPYC).", "CCSD(T) in a triple-zeta basis, and MP2 in that and a quadruple-zeta one, in PySCF (19 atoms): 15,474 s on 32 vCPUs (AMD EPYC).", "CCSD(T) in a triple-zeta basis, and MP2 in that and a quadruple-zeta one, in PySCF, 4 runs (5 to 14 atoms): 140 to 721 s each on 8 vCPUs (AMD EPYC, Intel Xeon)."]}